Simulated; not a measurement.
{"title": "Diffusion of Al through C49 TiSi₂, as an interstitial", "series": ["Al in silicides, between the sites", "Guests in C49 TiSi₂, between the sites"], "method": "Plane-wave PAW DFT in our DFT code, in a neutral periodic cell of the ideal crystal, of fixed size, at 0 K, with no zero-point energy or spin–orbit coupling. The learned potential PET-OMat-S 1.0 proposed starting structures, and gives none of the values. r²SCAN relaxed them with quicker settings: a 2×2×2 k-mesh, a smearing of 0.2 eV, coarser grids, larger cores for a host's late metals, and plane waves that fade out around 390 eV. r²SCAN's energies are single points at those structures, on a 5×5×5 mesh (interpolated from a coarser one) with that cutoff at 390 eV and a search for lower electronic and magnetic states, and are extrapolated from a smearing of 0.1 eV to none. PBEsol, RPBE and optB86b-vdW gave single points on the coarse mesh, with spin only where r²SCAN has moments and with those structures stretched to each one's own lattice, and take r²SCAN's correction for the mesh.", "search": "The potential found 22 forms and tried 104 paths between them. r²SCAN then made 22 relaxations, screened the saddles that could matter by single points, and made 15 climbing-image elastic bands, from bent starts. No saddle's vibrations were calculated. The search lets the guest push out a host atom that stays near, but adds no other defect to the ideal crystal. This is diffusion through the perfect lattice, while in a real film grain boundaries are often much faster.", "definitions": "The migration barrier is the highest saddle of the lowest path found on which the guest can travel without end, over the defect's lowest form. The highest saddle over the guest's own element is the solution energy plus the barrier. The guest comes from face-centred cubic Al. A relaxation volume is by how much the defect would swell the crystal at a fixed shape (which the bulk modulus also assumes), and directions are on the conventional cell's three axes.", "known_errors": "Interstitials' barriers in compounds haven't been checked against measurements. In tests, a final mesh 1.6 times as dense moved 9 barriers by 0.01 eV on average (0.4% of their size, and 0.03 eV at most), and 21 vacancies' formation energies by 0.03 eV on average (1.4% of their size, and 0.13 eV at most). Cells of twice the size moved 14 barriers by 0.09 eV on average (3.0% of their size, and 0.39 eV at most), and 12 vacancies' formation energies by 0.07 eV on average (2.3% of their size, and 0.29 eV at most). VASP in our DFT code's place moved 7 barriers by 0.01 eV on average (0.3% of their size, and 0.02 eV at most), and 4 vacancies' formation energies by 0.01 eV on average (0.3% of their size, and 0.02 eV at most). The search can miss a lower path or form. Of 53 routes that a test searched again, twice as hard and with other potentials, 4 ended with a saddle or a resting form over 0.1 eV lower, and 2 with one that much higher, by up to 23% of the barrier. ", "host": {"name": "C49 TiSi₂", "structure": "ZrSi₂ type (C49)", "space_group": "Cmcm (63)", "r²SCAN lattice constants, Å": [3.527, 13.514, 3.565], "r²SCAN bulk modulus, GPa": 139, "supercell": "120 sites, at least 13.2 Å from their images", "formation energy, eV per atom": {"r²SCAN": -0.55, "PBEsol": -0.67, "RPBE": -0.52, "optB86b-vdW": -0.57}, "r²SCAN mean Bader charges, e": {"Ti": 1.25, "Si": -0.62}, "r²SCAN chemical potentials, in eV from the pure elements'": {"Ti-rich (where Si vacancies cost nothing)": {"Ti": -0.25, "Si": -0.71}, "Si-rich": {"Ti": -1.66, "Si": 0.0}}}, "values": {"migration barrier, eV": {"r²SCAN": 1.14, "PBEsol": 1.09, "RPBE": 1.0, "optB86b-vdW": 1.12}, "solution energy, eV": {"r²SCAN": 4.23, "PBEsol": 4.34, "RPBE": 4.01, "optB86b-vdW": 4.12}, "highest saddle over the guest's own element, eV": {"r²SCAN": 5.36, "PBEsol": 5.43, "RPBE": 5.01, "optB86b-vdW": 5.24}, "directions": "That barrier is for travel within the (0 1 0) plane or any equivalent.", "migration barrier in all three dimensions, eV": {"r²SCAN": 2.11, "PBEsol": 1.97, "RPBE": 1.79, "optB86b-vdW": 1.88}, "agreement": "r²SCAN, PBEsol, RPBE and optB86b-vdW put the migration barrier from 1.00 to 1.14 eV, a spread of 12% of r²SCAN's value."}, "rates": {"about": "Each is log₁₀ of a rate in s⁻¹, as ν exp(−E/kT) with that functional's energy. ν is 5.3 THz, the frequency in a sine-shaped well of the limiting hop's r²SCAN height, length and mass. That leaves out the entropy and the number of equivalent hops, which can add two or more decades, and an error of 0.1 eV is 0.75 decades at 400 °C.", "one interstitial's passages over the highest saddle": {"100 °C": {"r²SCAN": -2.7, "PBEsol": -2.0, "RPBE": -0.8, "optB86b-vdW": -2.4}, "400 °C": {"r²SCAN": 4.2, "PBEsol": 4.6, "RPBE": 5.2, "optB86b-vdW": 4.4}, "800 °C": {"r²SCAN": 7.4, "PBEsol": 7.6, "RPBE": 8.0, "optB86b-vdW": 7.5}}}, "the lowest form, in r²SCAN": {"form": "The guest is on a site of Si, 0.48 Å from its centre. An atom of Si (4.2 Å from the guest) lies off the sites, 2.22 Å from an atom of Si.", "guest's nearest atoms' distances, Å": {"Si": [2.37, 2.53, 2.76, 2.76, 2.76, 2.85], "Ti": [2.55, 2.55, 2.65, 2.65]}, "guest's moment, μB": 0.0, "relaxation volume, Å³": 22.3, "atoms around the guest (x y z from it, Å)": "Si 0.00 1.56 -1.78; Si 0.00 1.91 1.65; Ti 1.81 -0.15 1.79; Ti -1.81 -0.15 1.79; Ti 1.82 -0.19 -1.91; Ti -1.82 -0.19 -1.91; Si 0.00 -2.13 1.74; Si -1.76 -2.12 -0.07; Si 1.76 -2.12 -0.07; Si 0.00 -2.16 -1.86; Ti -1.74 2.69 -0.11; Ti 1.74 2.69 -0.11"}, "the highest saddle, in r²SCAN": {"on a hop in which": "an atom of Si moves 1.8 Å and an atom of Si moves 1.8 Å", "guest's nearest atoms' distances, Å": {"Si": [2.28, 2.39, 2.46, 2.71], "Ti": [2.52, 2.73, 2.81, 2.84]}, "guest's moment, μB": 0.0, "relaxation volume, Å³": 25.9, "atoms around the guest (x y z from it, Å)": "Si -2.07 0.62 -0.73; Si 1.58 0.09 1.80; Si 1.57 0.05 -1.89; Ti 1.58 -1.96 -0.08; Si -2.04 0.08 1.79; Ti -0.28 2.10 1.73; Ti -2.08 -1.88 -0.05; Ti -0.27 2.09 -1.90; Si -0.26 -2.46 1.68; Si 1.48 2.64 -0.08; Si -0.28 -2.41 -1.85; Si 3.28 0.10 -0.07"}, "path": {"about": "Energies here are r²SCAN's with the quicker settings, over form A, which is the lowest with the final ones. These hops can be repeated without end, and each round advances the guest by 3.53 Å along [1 0 0] on average.", "forms": {"A": {"energy, eV": 0.0, "form": "The guest is on a site of Si, 0.48 Å from its centre. An atom of Si (4.2 Å from the guest) lies off the sites, 2.22 Å from an atom of Si."}, "B": {"energy, eV": 0.03, "form": "The guest lies off the sites, 1.75 Å from the nearest."}, "C": {"energy, eV": 0.08, "form": "The guest is on a site of Si, 0.3 Å from its centre. An atom of Si (2.3 Å from the guest) lies off the sites, 2.19 Å from an atom of Si."}, "D": {"energy, eV": 0.11, "form": "The guest is on a site of Si, 0.08 Å from its centre. An atom of Si (4.1 Å from the guest) lies off the sites, 2.21 Å from an atom of Si."}}, "hops": [{"from": "B", "to": "C", "in which": "the guest moves 1.79 Å and an atom of Si moves 1.79 Å", "top, eV": 0.91}, {"from": "C", "to": "D", "in which": "an atom of Si moves 1.8 Å and an atom of Si moves 1.8 Å", "top, eV": 1.14}, {"from": "D", "to": "D", "in which": "an atom of Si moves 1.73 Å and an atom of Si moves 1.73 Å", "top, eV": 0.91}, {"from": "D", "to": "C", "in which": "an atom of Si moves 1.8 Å and an atom of Si moves 1.8 Å", "top, eV": 1.14}, {"from": "C", "to": "B", "in which": "the guest moves 1.79 Å and an atom of Si moves 1.79 Å", "top, eV": 0.91}]}, "run_times": ["r²SCAN relaxation of the perfect supercell, in our DFT code (120 atoms): 64 s on 16 vCPUs (AMD EPYC).", "r²SCAN single points at the full cutoff, on the fine mesh with a search for lower electronic states, and on the coarse mesh, in our DFT code, 12 runs (120 to 121 atoms): 27 to 37 s each on one H100.", "single points in PBEsol, RPBE, optB86b-vdW, in our DFT code, 2 runs (120 to 121 atoms): 12 to 48 s each on one H100.", "relaxations of a reference crystal or molecule in each functional, in our DFT code, 8 runs (1 to 8 atoms): 5 to 69 s each on 8 vCPUs (AMD EPYC, Intel Xeon).", "a search for forms and paths with the learned potential PET-OMat-S 1.0, which only proposes structures, 2 runs (121 atoms): 872 to 1,086 s each on 8 vCPUs (Intel Xeon).", "a stretch of the search for the lowest path, which is many r²SCAN relaxations and elastic bands, in our DFT code (121 atoms): 294 s on one H100."]}